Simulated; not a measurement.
{"formula": "Sr2RhZrO6", "space_group": "P-1", "property": "plasma frequency and Fermi velocity", "method": {"name": "r²SCAN", "program": "The DFT code and BoltzTraP2 26.3.1", "known_error": "In our tests on 28 metals, its plasma frequencies missed the measured ones by 13% in the median and were mostly too high, most of all in the magnets Fe and FeSn, at 1.7 and 2.6 times the measured."}, "notes": ["BoltzTraP2 interpolated the bands from 868 irreducible k-points. The sums over the Fermi surface are at 300 K, without spin–orbit coupling. The plasma frequency is Drude's, unscreened. All electrons are taken to have one mean free path λ, which isn't calculated. Correlations that make electrons heavier are left out.", "These are the figures of the magnetic order that is given, and can change much with that order.", "The remaining notes are on the crystal's structure and ground state.", "The crystal's structure is within 0.1 Å of space group C2/m.", "Without a U, r²SCAN can turn an insulating oxide or halide with moments into a metal.", "r²SCAN can give a metal moments that are too large, or that the real one lacks, and can choose the wrong order."], "caution": "The crystal's structure or ground state is in some doubt; see the notes after the results.", "values": {"plasma_frequency_eV": 1.85, "rms_fermi_velocity_1e5_m_per_s": 2.13, "resistivity_times_mean_free_path_1e-16_ohm_m2": 32.1, "lowest_plasma_frequency_eV": 1.81, "highest_plasma_frequency_eV": 1.89, "resistivity_times_mean_free_path_along_best_axis_1e-16_ohm_m2": 31.1, "resistivity_times_mean_free_path_along_worst_axis_1e-16_ohm_m2": 33.6, "spin_polarisation_of_current_percent": -100}, "structure": {"cell": {"a": 5.666, "b": 5.664, "c": 5.673, "alpha": 60.14, "beta": 60.51, "gamma": 59.95}, "sites": [["Sr", "2i", 0.2526, 0.2508, 0.2449], ["Rh", "1a", 0, 0, 0], ["Zr", "1h", 0.5, 0.5, 0.5], ["O", "2i", 0.1886, 0.7594, 0.3001], ["O", "2i", 0.2754, 0.7236, 0.7868], ["O", "2i", 0.2726, 0.2174, 0.7826]], "relaxed_in": "r²SCAN", "starting_structure": "a guess, made by putting other elements into another crystal's structure, and relaxing or resizing it with learned potentials"}, "ground_state": {"method": "r²SCAN", "program": "dft", "energy_above_hull_meV_per_atom": 0, "magnetic_order": "ferromagnetic"}, "notes_on_the_results": {"notes": ["The plasma frequency is 1.89 eV along b, 1.85 at 12° from the normal to the bc plane and 1.81 at 7° from the normal to the ab plane, with a root mean square of 1.85.", "The resistivity times λ is 31.1 × 10⁻¹⁶ Ω m² at 23° from [1−10], 31.6 at 10° from b and 33.6 at 12° from the normal to the ab plane, with a harmonic mean of 32.1.", "The mean plasma frequency is 0.00 eV for the majority spin and 1.85 eV for the minority spin, which add in squares. In these sums the two spins have 0.00 and 0.37 states per eV and atom. With one relaxation time, the current's spin polarisation is 100%, in favour of the minority spin.", "The remaining notes are on the crystal's structure and ground state.", "The ground state leaves out spin–orbit coupling, which is strong on Rh, and can change or remove the moments, and with them the order and any gap."]}, "run_times": {"this_property": ["r²SCAN single point with band energies, 3 runs (10 atoms, 960 k-points, spin-polarised): from 42 s (bands at 320 k-points) to 60 s (bands at 868 k-points) on 16 vCPUs (AMD EPYC), summing to 2.5 min.", "BoltzTraP2, band interpolation and Boltzmann transport, 2 runs (10 atoms, 5 bands): 3 s (260 irreducible k-points) and 4 s (868 irreducible k-points) on 4 vCPUs (AMD EPYC).", "Together these used 41 vCPU-minutes."]}}